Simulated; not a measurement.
{"series": "Paramagnetic pairs with a vacancy of O in hexagonal La₂O₃, at the charge -1", "what_changes": "its partner (a small v is a vacancy)", "about": "These values are gathered from the members' own records, and the series may have further members that aren't given here. A pair of members is compared in the methods that have both. The methods disagree on it if two put it in opposite orders, each by more than any stated margin, and it's otherwise too close to tell if one is within that margin. Signs are counted likewise. A percentage is null where the mean size is within the margin. Agreement between methods doesn't show that they're right.", "quantities": [{"quantity": "the principal hyperfine coupling of ¹³⁹La, for the shell and along the axis where it's largest in HSE06, in MHz", "methods_and_checks": ["These are calculated by DFT in VASP, in HSE06, a dielectric-dependent PBE0, r²SCAN and PBEsol, all at HSE06's static structure, with no spin–orbit coupling. Even in the hybrids, a small isotropic part can be off by tens of per cent or more for that reason, as each record's tests on radicals show. Each cell has one k-point. For the same spin density a coupling goes as 1/S. Against measured couplings, HSE06's median error in size was 7% for nuclei other than transition-metal guests' own, which passed our check, and 39% for those, which missed it: d³ and d⁵ ions were too small, and the d⁷ and d⁸ ions of Co, Ni and Cu too large."], "members": [{"member": "Al_La, S = 1/2", "note": "on site 2 of O's 2 kinds (4 La at a mean 2.39 Å in the crystal)", "HSE06": 139.0, "DD-PBE0": 138.0, "r²SCAN": 144.0}, {"member": "F_O, S = 1", "note": "on site 1 of O's 2 kinds (6 La at a mean 2.73 Å in the crystal) and site 2 of O's 2 kinds (4 La at a mean 2.39 Å in the crystal)", "HSE06": 162.0, "DD-PBE0": 157.0, "r²SCAN": 227.0}, {"member": "Y_La, S = 1/2", "note": "on site 1 of O's 2 kinds (6 La at a mean 2.73 Å in the crystal); never the lowest charge", "HSE06": 18.3, "DD-PBE0": 18.4, "r²SCAN": 17.0, "PBEsol": 18.4}]}, {"quantity": "the principal hyperfine coupling of ¹⁷O, for the shell and along the axis where it's largest in HSE06, in MHz", "methods_and_checks": ["These are calculated by DFT in VASP, in HSE06, a dielectric-dependent PBE0, r²SCAN and PBEsol, all at HSE06's static structure, with no spin–orbit coupling. Even in the hybrids, a small isotropic part can be off by tens of per cent or more for that reason, as each record's tests on radicals show. Each cell has one k-point. For the same spin density a coupling goes as 1/S. Against measured couplings, HSE06's median error in size was 7% for nuclei other than transition-metal guests' own, which passed our check, and 39% for those, which missed it: d³ and d⁵ ions were too small, and the d⁷ and d⁸ ions of Co, Ni and Cu too large."], "members": [{"member": "Al_La, S = 1/2", "note": "on site 2 of O's 2 kinds (4 La at a mean 2.39 Å in the crystal)", "HSE06": -10.2, "DD-PBE0": -10.1, "r²SCAN": -12.2, "PBEsol": -6.35}, {"member": "F_O, S = 1", "note": "on site 1 of O's 2 kinds (6 La at a mean 2.73 Å in the crystal) and site 2 of O's 2 kinds (4 La at a mean 2.39 Å in the crystal)", "HSE06": -4.5, "DD-PBE0": -4.48, "r²SCAN": -5.24, "PBEsol": -3.05}, {"member": "Y_La, S = 1/2", "note": "on site 1 of O's 2 kinds (6 La at a mean 2.73 Å in the crystal); never the lowest charge", "HSE06": -9.51, "DD-PBE0": -9.43, "r²SCAN": -11.4, "PBEsol": -5.84}], "agreement": {"margin": 1.0, "all methods": {"on_each_member's_sign": {"agree": 3, "disagree": 0}, "on_each_pair's_order": {"agree": 2, "disagree": 0, "too_close_to_tell": 1}}, "DD-PBE0 against HSE06": {"on_each_member's_sign": {"agree": 3, "disagree": 0}, "on_each_pair's_order": {"agree": 2, "disagree": 0, "too_close_to_tell": 1}, "mean_difference": 0.0667, "mean_absolute_difference_as_percent_of_the_mean_size": 0.8, "mean_absolute_difference_in_changes_between_members_as_percent_of_their_mean_size": 1.4}, "r²SCAN against HSE06": {"on_each_member's_sign": {"agree": 3, "disagree": 0}, "on_each_pair's_order": {"agree": 2, "disagree": 0, "too_close_to_tell": 1}, "mean_difference": -1.54, "mean_absolute_difference_as_percent_of_the_mean_size": 19.1, "mean_absolute_difference_in_changes_between_members_as_percent_of_their_mean_size": 22.1}, "PBEsol against HSE06": {"on_each_member's_sign": {"agree": 3, "disagree": 0}, "on_each_pair's_order": {"agree": 2, "disagree": 0, "too_close_to_tell": 1}, "mean_difference": 2.99, "mean_absolute_difference_as_percent_of_the_mean_size": 37.1, "mean_absolute_difference_in_changes_between_members_as_percent_of_their_mean_size": 42.1}}}]}